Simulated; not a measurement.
{"material": "P4/mbm RbAlF₄(001) on P-1 Ca₂V₂O₇(101)", "family": "junctions of semiconductors and insulators", "design": {"substrate": "Ca2V2O7", "film": "RbAlF4", "fit": 1}, "method": "One abrupt interface between two stoichiometric slabs in vacuum, at 0 K, with the film strained to the substrate. Indices are on the axes of each space group's standard setting. Each crystal was relaxed beforehand in r²SCAN+rVV10 in VASP. The learned potential PET-MAD ranked its faces and endings, and with D3 chose the arrangement, and but for magnetic metals and some other magnets set the film's thinning and inner displacements and each slab's far face, which DFT holds as they are. r²SCAN+rVV10 in our DFT code (PAW, 480 eV, dipole correction) relaxed up to 6 Å on each side of the interface, and the same atoms of each slab alone, for up to three pairs of endings. The values are those of the pair with the highest work of separation less the cost of its two cuts, which is the potential's less what the bare slabs gain in DFT. Band edges are those of the unstrained bulk crystals in HSE06, plus any spin–orbit shift from r²SCAN in VASP, lined up by the atoms' potentials in each slab's middle, and followed to the interface along any field there.", "check_against_measurements": {"summary": "The valence offsets were compared with published measurements on 103 pairs, whatever face was measured, and the conduction offsets on 40, many of them derived from measured gaps. They were 0.91 and 0.93 eV off (root mean square). Half of the valence offsets were within 0.38 eV, but 19 missed by over 1 eV, and the worst by 3.9 eV. Sorted afterwards, those with a face that is said to be made neutral by a partly filled plane, or with a warning of a field, did no better than predicting no change, and those with a gap of over 6 eV were about 1.2 eV off. The work and the dipole are unchecked. About a fifth of the library was added after this comparison: most of its magnets, ordered alloys and semimetals, every crystal of over 24 atoms, and those with Pr, Nd or a noble gas.", "properties": {"valence offset": {"bar": "missed, with a mean error in a change of 0.92 eV, against a bar of 0.35 and 1.76 for predicting no change", "least_change_taken_as_resolved": "0.95 eV"}, "conduction offset": {"bar": "missed, with a mean error in a change of 0.70 eV, against a bar of 0.35 and 1.42 for predicting no change", "least_change_taken_as_resolved": "0.95 eV"}}}, "warnings": ["Nothing tests how far the two crystals would react in time, or whether this interface could be grown. Other faces, endings or oxygen contents can give very different values."], "caution": "Some of these results are doubtful; see the notes after them.", "substrate": {"formula": "Ca2V2O7", "space_group": "P-1", "lattice_lengths_A": [6.649, 6.915, 6.995], "face": "(101)", "cells_in_the_ending": 1, "outer_planes_before_relaxing": "CaO, V at 0.8 Å, O₂ at 1.3 Å, O₂ at 2.0 Å", "on_the_relaxed_bare_face": "each element's outermost atom lies at a depth of 0.0 Å for O, 0.7 Å for Ca and 1.2 Å for V", "hse06_gap_eV": 4.51, "r2scan_rvv10_gap_without_spin_orbit_coupling_eV": 3.19, "spin_orbit_coupling_included": false, "bare_ionisation_energy_eV": 7.41, "bare_electron_affinity_eV": 2.9}, "film": {"formula": "RbAlF4", "space_group": "P4/mbm", "lattice_lengths_A": [5.074, 5.074, 6.233], "face": "(001)", "cells_in_the_ending": 1, "outer_planes_before_relaxing": "Rb, F₂ at 1.4 Å (the cut goes through a plane of Rb₂, and leaves it partly filled, with Rb)", "on_the_relaxed_bare_face": "each element's outermost atom lies at a depth of 0.0 Å for Rb, 0.9 Å for F and 2.6 Å for Al", "note": "The lattice lengths are the unstrained crystal's, and the bare levels the strained film's.", "hse06_gap_eV": 9.66, "r2scan_rvv10_gap_without_spin_orbit_coupling_eV": 8.23, "spin_orbit_coupling_included": true, "bare_ionisation_energy_eV": 7.18, "bare_electron_affinity_eV": -2.48}, "fit": "2 cells of RbAlF₄(001) on 1 of Ca₂V₂O₇(101), with [1-10] along [010], in 49.9 Å² and 160 atoms; the film is strained by +1.6% and −4.6% in the plane and +1.2% along its normal", "values": {"valence_offset_eV": -1.57, "conduction_offset_eV": 3.58, "work_of_separation_J_per_m2": 0.33, "shortest_distance_across_A": 2.42, "interface_dipole_eV": -1.79, "alignment": "straddling (type I), with the lower conduction edge in Ca₂V₂O₇ and the higher valence edge in Ca₂V₂O₇"}, "standard_errors": {}, "definitions": {"valence_offset_eV": "The film's valence edge less the substrate's.", "conduction_offset_eV": "The film's conduction edge less the substrate's.", "work_of_separation_J_per_m2": "The energy to part the interface into two relaxed slabs, with the film still strained.", "shortest_distance_across_A": "The shortest distance between an atom of the substrate and one of the film.", "interface_dipole_eV": "How far joining raises the film's levels against the substrate's, from where a common vacuum level puts them."}, "search": ["the learned potential PET-MAD, with D3's dispersion, relaxed 32 placings, and has a work of separation of 0.40 J/m² for this one", "Ca₂V₂O₇ ends, before relaxing and in one cell of its face, in CaO, V at 0.8 Å, O₂ at 1.3 Å, O₂ at 2.0 Å", "RbAlF₄ ends, before relaxing and in one cell of its face, in Rb, F₂ at 1.4 Å (the cut goes through a plane of Rb₂, and leaves it partly filled, with Rb)"], "other_endings": [], "bonding": "shortest distance across 2.42 Å (F–Ca, the film's atom first); contacts within 1.17 times their covalent radii and 0.7 Å of both atoms' shortest: F–Ca 4.0 per nm² at 2.42–2.52 Å, Rb–O 10.0 per nm² at 2.70–3.34 Å, Rb–V 2.0 per nm² at 3.13 Å", "structure": {"cell_A": [[6.915, 0.0, 0.0], [-0.324, 7.218, 0.0], [0.0, 0.0, 56.0]], "symbols": "O Ca V O O O O O Ca O V V O Ca O O O O O O V Ca Ca V O O O O O O Ca O V V O Ca O O O O O O V Ca Ca V O O O O O O Ca O V V O Ca O O O O O O V Ca Ca V O O O O O O Ca O V V O Ca O O O O O V Ca O Rb F F Al Al F F F F F F Rb Rb F F Al Al F F F F F F Rb Rb F F Al Al F F F F F F Rb Rb F F Al Al F F F F F F Rb Rb F F Al Al F F F F F F Rb Rb F F Al Al F F F F F F Rb", "substrate_atoms": 88, "positions_from_the_learned_potential_A": [[3.73, 1.12, 6.54], [5.85, 1.22, 7.31], [2.56, 0.86, 7.72], [1.13, 1.81, 7.57], [1.92, 6.48, 7.97], [5.55, 6.73, 8.67], [5.53, 2.96, 8.74], [3.38, 1.23, 9.33], [0.79, 3.17, 9.55], [3.06, 3.96, 9.59], [4.2, 2.74, 9.77], [6.24, 6.68, 10.19], [0.4, 5.37, 10.33], [2.72, 6.16, 10.27], [0.49, 0.95, 10.56], [4.93, 6.44, 11.29], [4.76, 2.65, 11.36], [0.95, 3.08, 11.86], [2.6, 0.37, 12.06], [2.96, 4.83, 12.37], [1.27, 1.34, 12.41], [5.3, 4.5, 12.64], [4.67, 0.89, 12.98], [1.78, 4.04, 13.22], [0.08, 0.57, 13.25], [0.45, 5.01, 13.54], [2.11, 2.29, 13.77], [5.18, 2.8, 14.3], [4.69, 6.18, 14.38], [2.57, 4.4, 15.05], [-0.03, 6.47, 15.27], [2.29, 7.17, 15.32], [3.38, 5.88, 15.48], [5.78, 2.76, 15.89], [-0.04, 1.48, 16.05], [2.28, 2.18, 16.1], [6.6, 4.24, 16.32], [4.47, 2.46, 16.98], [3.99, 5.85, 17.07], [0.14, 6.35, 17.6], [1.8, 3.63, 17.82], [2.5, 0.86, 18.12], [0.47, 4.6, 18.15], [4.82, 0.54, 18.39], [3.86, 4.14, 18.72], [1.3, 0.08, 18.96], [6.19, 3.82, 18.99], [-0.03, 1.05, 19.29], [1.31, 5.55, 19.51], [4.37, 6.05, 20.04], [4.21, 2.21, 20.13], [2.09, 0.44, 20.79], [6.41, 2.5, 21.01], [1.81, 3.2, 21.06], [2.9, 1.92, 21.22], [4.98, 6.01, 21.63], [6.07, 4.73, 21.79], [1.47, 5.43, 21.84], [6.11, 0.27, 22.06], [3.66, 5.72, 22.72], [3.51, 1.88, 22.81], [6.57, 2.38, 23.34], [1.0, 6.88, 23.57], [1.69, 4.11, 23.86], [-0.01, 0.64, 23.89], [4.02, 3.79, 24.13], [3.38, 0.09, 24.45], [0.49, 3.36, 24.69], [5.38, 7.08, 24.72], [6.09, 4.36, 24.94], [0.78, 1.59, 25.26], [3.76, 1.9, 25.83], [3.48, 5.41, 25.93], [1.24, 3.76, 26.52], [5.74, 5.83, 26.69], [1.17, 6.54, 26.88], [2.17, 5.17, 27.04], [4.45, 1.92, 27.37], [5.64, 0.74, 27.58], [1.12, 1.56, 27.51], [5.34, 3.47, 27.47], [3.22, 1.75, 28.53], [2.75, 4.97, 28.59], [6.31, 5.49, 28.99], [0.63, 2.95, 29.34], [6.1, 3.86, 29.06], [2.75, 3.33, 30.33], [4.96, 3.47, 30.21], [3.82, 3.14, 49.46], [2.01, 4.94, 48.6], [2.16, 1.34, 48.58], [2.01, 4.94, 46.83], [2.17, 1.33, 46.81], [0.45, 0.9, 46.82], [3.89, 1.77, 46.83], [2.31, 6.76, 46.82], [1.7, 3.12, 46.81], [2.01, 4.95, 45.06], [2.17, 1.33, 45.04], [3.82, 3.14, 43.64], [0.36, 3.14, 43.64], [2.01, 4.94, 42.25], [2.17, 1.33, 42.26], [2.01, 4.94, 40.49], [2.17, 1.33, 40.49], [0.45, 0.9, 40.48], [3.9, 1.77, 40.49], [2.33, 6.76, 40.48], [1.69, 3.13, 40.48], [2.01, 4.94, 38.72], [2.18, 1.33, 38.72], [3.82, 3.14, 37.33], [0.36, 3.14, 37.33], [1.83, 5.14, 35.86], [1.94, 1.19, 35.85], [2.01, 4.97, 34.09], [2.15, 1.35, 34.08], [0.4, 1.0, 33.87], [3.83, 1.71, 34.5], [2.26, 6.78, 33.87], [1.68, 3.15, 34.27], [2.24, 4.71, 32.3], [2.38, 1.67, 32.31], [0.04, 3.07, 31.98], [0.2, 6.74, 49.46], [5.63, 1.33, 48.6], [5.46, 4.95, 48.58], [5.63, 1.33, 46.83], [5.46, 4.94, 46.81], [3.74, 4.5, 46.82], [0.27, 5.38, 46.83], [5.93, 3.15, 46.82], [5.0, 6.73, 46.81], [5.63, 1.34, 45.06], [5.47, 4.94, 45.04], [0.2, 6.75, 43.64], [3.66, 6.75, 43.64], [5.63, 1.33, 42.25], [5.47, 4.94, 42.26], [5.63, 1.33, 40.49], [5.47, 4.94, 40.49], [3.75, 4.51, 40.48], [0.28, 5.38, 40.49], [5.95, 3.15, 40.48], [4.99, 6.73, 40.48], [5.63, 1.33, 38.72], [5.47, 4.94, 38.72], [0.2, 6.75, 37.33], [3.66, 6.75, 37.33], [5.78, 1.33, 36.0], [5.62, 4.92, 35.99], [5.55, 1.29, 34.25], [5.42, 4.96, 34.23], [3.7, 4.56, 34.45], [0.26, 5.26, 33.91], [5.81, 3.13, 34.28], [5.0, 6.72, 34.42], [5.25, 1.22, 32.53], [5.18, 5.02, 32.51], [4.13, 6.75, 30.63]], "relaxed_positions_A": [[3.73, 1.12, 6.54], [5.85, 1.22, 7.31], [2.56, 0.86, 7.72], [1.13, 1.81, 7.57], [1.92, 6.48, 7.97], [5.55, 6.73, 8.67], [5.53, 2.96, 8.74], [3.38, 1.23, 9.33], [0.79, 3.17, 9.55], [3.06, 3.96, 9.59], [4.2, 2.74, 9.77], [6.24, 6.68, 10.19], [0.4, 5.37, 10.33], [2.72, 6.16, 10.27], [0.49, 0.95, 10.56], [4.93, 6.44, 11.29], [4.76, 2.65, 11.36], [0.95, 3.08, 11.86], [2.6, 0.37, 12.06], [2.96, 4.83, 12.37], [1.27, 1.34, 12.41], [5.3, 4.5, 12.64], [4.67, 0.89, 12.98], [1.78, 4.04, 13.22], [0.08, 0.57, 13.25], [0.45, 5.01, 13.54], [2.11, 2.29, 13.77], [5.18, 2.8, 14.3], [4.69, 6.18, 14.38], [2.57, 4.4, 15.05], [-0.03, 6.47, 15.27], [2.29, 7.17, 15.32], [3.38, 5.88, 15.48], [5.78, 2.76, 15.89], [-0.04, 1.48, 16.05], [2.28, 2.18, 16.1], [6.6, 4.24, 16.32], [4.47, 2.46, 16.98], [3.99, 5.85, 17.07], [0.14, 6.35, 17.6], [1.8, 3.63, 17.82], [2.5, 0.86, 18.12], [0.47, 4.6, 18.15], [4.82, 0.54, 18.39], [3.86, 4.14, 18.72], [1.3, 0.08, 18.96], [6.19, 3.82, 18.99], [-0.03, 1.05, 19.29], [1.31, 5.55, 19.51], [4.37, 6.05, 20.04], [4.21, 2.21, 20.13], [2.09, 0.44, 20.79], [6.41, 2.5, 21.01], [1.81, 3.2, 21.06], [2.9, 1.92, 21.22], [4.98, 6.01, 21.63], [6.07, 4.73, 21.79], [1.47, 5.43, 21.84], [6.11, 0.27, 22.06], [3.66, 5.72, 22.72], [3.51, 1.88, 22.81], [6.57, 2.38, 23.34], [1.0, 6.88, 23.57], [1.69, 4.11, 23.86], [-0.01, 0.64, 23.89], [4.02, 3.79, 24.13], [3.36, 0.08, 24.47], [0.49, 3.36, 24.7], [5.37, 7.08, 24.72], [6.09, 4.36, 24.94], [0.79, 1.59, 25.26], [3.78, 1.92, 25.81], [3.48, 5.4, 25.92], [1.25, 3.74, 26.52], [5.72, 5.82, 26.68], [1.17, 6.53, 26.87], [2.17, 5.16, 27.03], [4.46, 1.92, 27.36], [5.64, 0.74, 27.55], [1.1, 1.53, 27.52], [5.34, 3.47, 27.48], [3.22, 1.75, 28.51], [2.75, 4.96, 28.58], [6.31, 5.5, 28.99], [0.62, 2.95, 29.33], [6.09, 3.86, 29.07], [2.76, 3.3, 30.37], [4.95, 3.46, 30.21], [3.82, 3.15, 49.44], [2.01, 4.95, 48.59], [2.16, 1.35, 48.57], [2.0, 4.95, 46.81], [2.17, 1.35, 46.79], [0.44, 0.91, 46.81], [3.89, 1.78, 46.81], [2.31, 6.77, 46.8], [1.7, 3.13, 46.79], [2.0, 4.96, 45.04], [2.17, 1.34, 45.03], [3.82, 3.15, 43.62], [0.36, 3.15, 43.62], [2.01, 4.95, 42.24], [2.17, 1.34, 42.24], [2.01, 4.96, 40.47], [2.17, 1.35, 40.47], [0.45, 0.91, 40.47], [3.89, 1.78, 40.47], [2.33, 6.77, 40.47], [1.69, 3.14, 40.47], [2.01, 4.95, 38.7], [2.17, 1.35, 38.7], [3.82, 3.15, 37.32], [0.36, 3.15, 37.32], [1.83, 5.16, 35.83], [1.94, 1.19, 35.82], [2.01, 4.99, 34.07], [2.15, 1.36, 34.06], [0.4, 1.02, 33.84], [3.83, 1.72, 34.47], [2.26, 6.8, 33.83], [1.68, 3.16, 34.23], [2.24, 4.72, 32.27], [2.38, 1.69, 32.28], [0.05, 3.09, 31.98], [0.2, 6.76, 49.44], [5.63, 1.34, 48.59], [5.46, 4.96, 48.57], [5.62, 1.34, 46.81], [5.46, 4.96, 46.79], [3.74, 4.52, 46.81], [0.27, 5.39, 46.81], [5.93, 3.16, 46.8], [4.99, 6.74, 46.79], [5.62, 1.35, 45.04], [5.47, 4.95, 45.03], [0.2, 6.76, 43.62], [3.66, 6.76, 43.62], [5.63, 1.35, 42.24], [5.46, 4.95, 42.24], [5.63, 1.35, 40.47], [5.47, 4.96, 40.47], [3.74, 4.52, 40.47], [0.28, 5.39, 40.47], [5.95, 3.16, 40.47], [4.98, 6.75, 40.47], [5.63, 1.35, 38.7], [5.47, 4.96, 38.7], [0.2, 6.76, 37.32], [3.66, 6.76, 37.32], [5.78, 1.33, 35.97], [5.62, 4.94, 35.96], [5.55, 1.3, 34.23], [5.42, 4.97, 34.21], [3.7, 4.57, 34.42], [0.25, 5.28, 33.88], [5.81, 3.14, 34.26], [4.99, 6.73, 34.37], [5.25, 1.25, 32.51], [5.17, 5.01, 32.49], [4.07, 6.73, 30.71]], "largest_force_eV_per_A": 0.017}, "notes_on_the_results": {"warnings": ["RbAlF₄'s bare levels, and so the dipole, are those of its partly filled plane, and may be far from a real surface's. So may the line-up, where the crystals hardly bond."]}, "run_times": ["structure search with the learned potential PET-MAD and D3 (160 atoms): 410 s on 16 vCPUs (AMD EPYC).", "r²SCAN+rVV10 potentials and edges of a bulk crystal in our DFT code, 2 runs (12 to 22 atoms): 7 to 8 s each on 16 vCPUs (AMD EPYC).", "HSE06 band edges of a bulk crystal in our DFT code (22 atoms): 12 s on 60 vCPUs (AMD EPYC).", "HSE06 band edges of a bulk crystal in our DFT code (12 atoms): 9 s on 16 vCPUs (AMD EPYC).", "r²SCAN+rVV10 relaxation of a slab in our DFT code, 3 runs (72 to 160 atoms): 32 to 211 s each on 16 vCPUs (AMD EPYC, Intel Xeon).", "r²SCAN+rVV10 single point of a slab in our DFT code, 3 runs (72 to 160 atoms): 30 to 157 s each on 16 vCPUs (AMD EPYC)."]}